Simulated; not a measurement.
{"formula": "GdO(IO3)", "space_group": "Pca2_1", "property": "refractive index and optical absorption", "method": {"name": "r²SCAN+rVV10 by independent particles, moved to HSE06's gap, without excitons, local fields, phonons or spin–orbit coupling", "program": "dft", "known_error": "We have no test on magnets, and in our tests on 54 other crystals with direct gaps over 1.2 eV, it missed the refractive index measured below the gap by 3% on average."}, "notes": ["In a magnet one shift for all transitions is crude, and those within an ion's own shell, which colour many such crystals, are missing. Local fields would lower the index and the absorption most for light polarised perpendicular to its layers. In our tests on four layered semiconductors, that index less the one within the layers was 0.2 to 0.6 too high, so a large birefringence may be half the real one, and a small one many times too small or of the wrong sign. If p, d or f levels of I form a band edge, spin–orbit coupling mixes them, which can brighten a weak or forbidden transition, though not one that parity forbids, and can shrink the spread between polarisations. r²SCAN+rVV10 misplaces the f levels of Gd, so the transitions from or to them are unreliable.", "Spin–orbit coupling, which is left out, narrows the band gap by an estimated 0.07 eV, and may move the onsets by as much.", "The onsets share the error of HSE06's gap. In our tests on 150 semiconductors to which it gave 1 to 4 eV, HSE06 missed the measured gap by 0.3 eV on average, and was up to about 1 eV too narrow in ionic ones.", "The remaining notes are on the crystal's structure and ground state.", "The gap in r²SCAN+rVV10 is typically 20 to 30% too narrow, by our tests.", "r²SCAN+rVV10 can choose the wrong magnetic order, or give one to a crystal that really has none."], "structure": {"cell": {"a": 5.605, "b": 10.886, "c": 5.583}, "sites": [["Gd", "4a", 0.01, 0.1035, 0], ["I", "4a", 0.0042, 0.3625, 0.4934], ["O", "4a", 0.1357, 0.2202, 0.382], ["O", "4a", 0.1442, 0.7183, 0.2445], ["O", "4a", 0.244, 0.9907, 0.7498], ["O", "4a", 0.2524, 0.4365, 0.1579]], "relaxed_in": "r²SCAN+rVV10", "starting_structure": "a guess, made by putting other elements into another crystal's structure, and relaxing or resizing it with learned potentials"}, "values": {"refractive_index_at_long_wavelengths": 2.1, "electronic_permittivity": 4.4, "refractive_index_at_589_nm": 2.15, "refractive_index_at_589_nm_by_polarisation": {"along a": 2.18, "along b": 2.12, "along c": 2.16}, "birefringence_at_long_wavelengths": 0.053, "birefringence_at_589_nm": 0.061, "abbe_number": 28, "onset_of_direct_absorption_at_1_per_μm_eV": 4.41, "onset_above_band_gap_eV": 0.47, "onset_of_direct_absorption_at_10_per_μm_eV": 4.97, "direct_absorption_at_589_nm_per_μm": 0, "efficiency_of_an_ideal_solar_cell_0.5_μm_thick_by_direct_absorption_percent": 0.0}, "ground_state": {"method": "r²SCAN+rVV10", "program": "dft", "energy_above_hull_meV_per_atom": 0, "magnetic_order": "antiferromagnetic"}, "notes_on_the_results": {"notes": ["Every transition is moved up by 0.97 eV, which makes the least direct gap 4.12 eV, as in HSE06. The band gap in HSE06 is 3.93 eV, and without phonons nothing is absorbed between the two.", "The transition across r²SCAN+rVV10's least direct gap, at Γ, is weak: its Kane energy 2|p|²/m is 0.11 eV, as a mean over polarisations (0.00 along a, 0.31 along b and 0.01 along c). That is summed over the 2 transitions within about 0.03 eV of the lowest. The first transition at that point whose mean Kane energy is 1 eV or more lies 0.83 eV higher.", "Some polarisation reaches 1 per μm at 4.37 eV, and at 4.45 eV all of them do, a spread of 0.08 eV. By axis, it is first reached at 4.45 eV along a, 4.37 eV along b and 4.44 eV along c.", "Up to 11 eV, the mean ε₂, smoothed by 0.1 eV, has peaks of 4.8 at 6.3 eV and 5.2 at 7.9 eV."]}, "run_times": {"this_property": ["HSE06 single point with band energies (24 atoms, 24 k-points, bands at 3 k-points, spin-polarised): 90 s on 16 vCPUs (Intel Xeon).", "r²SCAN+rVV10 single point with independent-particle optics (24 atoms, 144 k-points, 72-point k-mesh for the optics, 239 bands, k·p interpolation between the k-points, spin-polarised): 5.3 min on 16 vCPUs (Intel Xeon).", "r²SCAN+rVV10 single point with independent-particle optics (24 atoms, 144 k-points, 1 k-point for the optics, 86 empty bands, spin-polarised): 4.4 min on 16 vCPUs (Intel Xeon).", "Together these used 3.0 vCPU-hours."]}}